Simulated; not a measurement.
{"property": "segregation of a dopant, solute or vacancy to a planar fault", "host": "Ta", "host_structure": "bcc", "fault": "coherent twin boundary on (1 1 2)", "guest": "Ge on a site of Ta", "series": ["Guests on sites of Ta at the coherent twin boundary on (1 1 2) in bcc Ta"], "definition": "A segregation energy is that of the cell with the guest at a site, less that with it at the reference, 8.8 Å from the fault's middle. A negative one means that the fault binds the guest. The crystal is mirrored across the boundary. As the clean fault relaxed, its two sides moved 0.5 Å sideways from the ideal structure's.", "method": "r²SCAN, with plane waves and PAW, in a fixed periodic cell of 156 sites, in which the faults lie 18 Å apart and the guest 9.3 Å from its images. The learned potential PET-MAD, which knows no charge, relaxed 15 starts, with the guest or its neighbours pushed off each site. r²SCAN relaxed every atom, from each ideal site, keeping each start's symmetry, with each grain's centre held sideways. The plane waves faded out smoothly about a cutoff of 360 eV, with Gaussian smearing of 0.2 eV, and energies are taken to zero width. It was relaxed on 4×4×1 k-points, and its energy is on 7×6×2 (generalised). The DFT code's search for lower electronic states ran on each final structure, on the coarser mesh, and included magnetic ones. PBEsol and RPBE repeated the main sites as single points on r²SCAN's structures, at 300 and 300 eV. The structures were scaled by 0.993 for PBEsol and 1.010 for RPBE, which brings the pure host to that functional's own volume. There is no spin–orbit coupling, and no vibration or temperature. Neighbours are listed out to 3.49 Å, or to 1.22 times the nearest one's distance if that is more.", "known_errors": "These segregation energies haven't been checked against measurements. Wider or longer cells, or denser k-meshes, moved the energies of ten substitutional solutes in nonmagnetic elemental metals by 0.005 eV (5%) on average, and at most by 0.02. Larger cells weren't tried in compounds. A search with three times the starts and no symmetry changed one of 13 cases drawn at random, none of them an interstitial, by over 0.01 eV. That was Ni in TiN, by 0.06, which can leave its site in several directions. A metal's expansion is an estimate, corrected by the finer mesh's stress and a guessed stiffness, and can differ by 0.05 Å from its relaxed structure's.", "segregation_energy_on_the_site_nearest_the_fault's_middle_eV": {"r2SCAN": -0.137, "PBEsol": -0.166, "RPBE": -0.138}, "agreement": "The methods agree on the sign. They span 0.029, or 20% of their mean size.", "sites": [{"height_ang": -0.67, "segregation_energy_eV": {"r2SCAN": -0.137, "PBEsol": -0.166, "RPBE": -0.138}, "r2SCAN": {"without_the_guest": {"neighbours_ang": "1 Ta at 2.810, 2 Ta at 2.856, 2 Ta at 2.862, 1 Ta at 2.909, 4 Ta at 3.054, 1 Ta at 3.258, 2 Ta at 3.385", "bader_charge_e": 0.02}, "neighbours_ang": "2 Ta at 2.813, 3 Ta at 2.838, 1 Ta at 2.858, 2 Ta at 3.035, 2 Ta at 3.109, 1 Ta at 3.181, 2 Ta at 3.351", "move_off_the_site_ang": 0.11, "bader_charge_e": -1.05, "segregation_on_the_coarser_mesh_eV": -0.126}}, {"height_ang": -2.08, "segregation_energy_eV": {"r2SCAN": -0.131, "PBEsol": -0.14, "RPBE": -0.139}, "r2SCAN": {"without_the_guest": {"neighbours_ang": "1 Ta at 2.810, 1 Ta at 2.824, 2 Ta at 2.843, 2 Ta at 2.856, 2 Ta at 2.862, 1 Ta at 3.281, 2 Ta at 3.289, 2 Ta at 3.385", "bader_charge_e": -0.04}, "neighbours_ang": "1 Ta at 2.781, 2 Ta at 2.808, 1 Ta at 2.813, 1 Ta at 2.832, 1 Ta at 2.867, 2 Ta at 2.915, 1 Ta at 3.088, 2 Ta at 3.258, 2 Ta at 3.446", "move_off_the_site_ang": 0.18, "bader_charge_e": -1.11, "segregation_on_the_coarser_mesh_eV": -0.104}}, {"height_ang": -3.38, "segregation_energy_eV": {"r2SCAN": 0.1}, "r2SCAN": {"without_the_guest": {"neighbours_ang": "2 Ta at 2.843, 3 Ta at 2.862, 2 Ta at 2.868, 1 Ta at 2.909, 1 Ta at 3.258, 2 Ta at 3.289, 2 Ta at 3.301, 1 Ta at 3.318", "bader_charge_e": 0.02}, "neighbours_ang": "1 Ta at 2.840, 2 Ta at 2.846, 2 Ta at 2.876, 2 Ta at 2.893, 1 Ta at 2.899, 2 Ta at 3.234, 1 Ta at 3.244, 1 Ta at 3.315, 2 Ta at 3.360", "move_off_the_site_ang": 0.06, "bader_charge_e": -1.05, "segregation_on_the_coarser_mesh_eV": 0.112}}, {"height_ang": -7.44, "segregation_energy_eV": {"r2SCAN": -0.025}, "r2SCAN": {"without_the_guest": {"neighbours_ang": "7 Ta at 2.862, 1 Ta at 2.866, 3 Ta at 3.302, 3 Ta at 3.309", "bader_charge_e": 0.0}, "neighbours_ang": "5 Ta at 2.869, 3 Ta at 2.875, 1 Ta at 3.289, 3 Ta at 3.310, 2 Ta at 3.319", "move_off_the_site_ang": 0.01, "bader_charge_e": -1.07, "segregation_on_the_coarser_mesh_eV": -0.014}}, {"height_ang": -8.79, "role": "the reference", "stands_at_eV": 0.0, "r2SCAN": {"without_the_guest": {"neighbours_ang": "8 Ta at 2.862, 6 Ta at 3.307", "bader_charge_e": 0.0}, "neighbours_ang": "2 Ta at 2.864, 6 Ta at 2.872, 2 Ta at 3.292, 4 Ta at 3.318", "move_off_the_site_ang": 0.0, "bader_charge_e": -1.07}}], "relaxation_volume_at_the_reference_from_the_cell's_pressure_r2SCAN_ang3": -3.0, "clean_fault_r2SCAN": {"energy_mJ_per_m2": 255, "expansion_along_the_normal_ang": 0.04, "volume_for_each_site_ang3": 18.09}, "perfect_crystal_r2SCAN": {"space_group": "Im-3m (229)", "unstrained_cell_to_which_the_indices_refer": {"a_ang": 3.305, "b_ang": 3.305, "c_ang": 3.305, "alpha": 90.0, "beta": 90.0, "gamma": 90.0}, "bulk_modulus_at_fixed_shape_and_sites_GPa": 200}, "structures_r2SCAN": {"about": "The atoms are those nearest the guest, in Å from it, with z along the fault's normal.", "cell_ang": [[0.0, -9.348, 0.0], [8.587, 4.674, 0.0], [0.0, 0.0, 35.15]], "at_a_height_of_-0.67_ang": ["Ge 0.000 0.000 0.000", "Ta -2.810 0.000 0.096", "Ta -0.441 0.000 2.781", "Ta 0.888 -2.352 -1.313", "Ta 0.888 2.352 -1.313", "Ta -1.031 0.000 -2.647", "Ta 2.855 0.000 0.148", "Ta -1.367 2.309 1.418", "Ta -1.367 -2.309 1.418", "Ta 1.513 -2.304 1.438", "Ta 1.513 2.304 1.438", "Ta 1.841 0.000 -2.594", "Ta -1.986 2.360 -1.310", "Ta -1.986 -2.360 -1.310", "Ta 2.437 0.000 2.919", "Ta -3.347 0.000 2.835", "Ta 3.739 -2.332 -1.270", "Ta 3.739 2.332 -1.270", "Ta -0.045 -2.345 -3.966", "Ta -0.045 2.345 -3.966", "Ta -3.867 0.000 -2.603", "Ta 0.030 4.674 0.089", "Ta 0.457 -2.315 4.137", "Ta 0.457 2.315 4.137", "Ta -4.221 2.334 1.455", "Ta -4.221 -2.334 1.455"], "at_the_reference": ["Ge 0.000 0.000 0.000", "Ta 0.963 0.000 2.697", "Ta -0.963 0.000 -2.697", "Ta 0.955 -2.348 -1.350", "Ta -0.955 2.348 1.350", "Ta 0.955 2.348 -1.350", "Ta -0.955 -2.348 1.350", "Ta 2.873 0.000 -0.001", "Ta -2.873 0.000 0.001", "Ta 1.895 0.000 -2.692", "Ta -1.895 0.000 2.692", "Ta 1.922 -2.344 1.348", "Ta -1.922 2.344 -1.348", "Ta 1.922 2.344 1.348", "Ta -1.922 -2.344 -1.348", "Ta 0.011 -2.340 4.034", "Ta -0.011 -2.340 -4.034", "Ta 0.011 2.340 4.034", "Ta -0.011 2.340 -4.034", "Ta -3.811 2.343 1.339", "Ta 3.811 -2.343 -1.339", "Ta -3.811 -2.343 1.339", "Ta 3.811 2.343 -1.339", "Ta 3.819 0.000 2.689", "Ta -3.819 0.000 -2.689", "Ta 0.000 -4.674 0.000"]}, "run_times": ["r²SCAN relaxation of the perfect crystal, in the DFT code (1 atoms): 18 s on 8 vCPUs (AMD EPYC).", "a search of a boundary's structures on the learned potential PET-MAD (26 atoms): 58 s on 16 vCPUs (AMD EPYC).", "r²SCAN relaxation of a fault, with single points of it and of the perfect crystal, in the DFT code, in which at least one calculation stopped for want of memory (26 atoms): 2,275 s on 16 vCPUs (AMD EPYC).", "a search of a guest's sites and forms on the learned potential PET-MAD (156 atoms): 41 s on 16 vCPUs (AMD EPYC).", "r²SCAN runs of the wide cell without a guest, in the DFT code, 2 runs (156 atoms): 392 to 1,662 s each on 16 vCPUs (AMD EPYC, Intel Xeon).", "r²SCAN relaxation and single point of a guest at one site, in the DFT code, 5 runs (156 atoms): 1,494 to 4,869 s each on 32 vCPUs (AMD EPYC, AMD EPYC 9755, Intel Xeon).", "PBEsol search for the perfect crystal's volume, in the DFT code (1 atoms): 7 s on 8 vCPUs (AMD EPYC).", "PBEsol single points on r²SCAN's structures, in the DFT code, 3 runs (156 atoms): 1,758 to 2,669 s each on 16 vCPUs (Intel Xeon 6975P-C).", "RPBE search for the perfect crystal's volume, in the DFT code (1 atoms): 6 s on 8 vCPUs (AMD EPYC).", "RPBE single points on r²SCAN's structures, in the DFT code, 3 runs (156 atoms): 1,799 to 4,028 s each on 16 vCPUs (AMD EPYC 9755, Intel Xeon 6975P-C)."]}